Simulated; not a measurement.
{"formula": "KBa2TcO6", "space_group": "P2_1/c", "property": "orbital make-up of the electronic states", "method": {"name": "r²SCAN, with Löwdin's projections of the states", "program": "our DFT code", "known_error": "In our tests on 61 crystals, our DFT code and VASP agreed within 0.05 eV on a centre and 1 point on a share nine times in ten, but another choice of orbitals often changes a share by 10 to 60% of itself, and typically moves a centre by 0.1 eV, or by 0.3 for an early metal's d and 0.7 for a metal's p."}, "notes": ["Our DFT code projects the states on free atoms' orbitals, made orthogonal by Löwdin's method, and our own script averages over energy, so counts and shares are approximate.", "A shell's centre is the mean energy of the middle 80% of its filled states, over all its element's atoms, and its marks are the means around their 10% and 90% points. Its count includes its share of the bonds, so a formally empty shell has one too.", "What a shell has below the lowest energy that is counted, as in the 2s bands of N, O and F, is left out, so its count can be short.", "Energies are from the valence-band top, and states are counted down to −12 eV, or −17 for K 3p and Ba 5p. A shell may have gaps between its marks, so its centre is a mean and needn't be a level. Weight in a distant band can pull a mark far out, and the centre too.", "The shares of the highest filled and the lowest empty state are means over any states that are degenerate with them. Those within 0.3 eV can differ, since a flatter band nearby can outweigh that state.", "The rest of the states lies in shells that aren't named, such as most elements' outer s, or in no orbital, as between the atoms. Most metals' empty p shells aren't projected on, so their neighbours' counts and shares take in part of that weight.", "The empty d shell of Ba is projected on for the shares, and not for the counts.", "The d shell of Ba is wide enough to take in part of the neighbours' states, so its weight in the filled states can be too high.", "These states are calculated without spin–orbit coupling, which would split Ba 5p.", "The remaining notes are on the crystal's structure and ground state.", "The gap in r²SCAN is typically 20 to 30% too narrow, by our tests."], "values": {"filled_shells": {"K 3p": {"electrons_per_atom": 5.9, "centre_eV": -11.51, "lower_mark_eV": -11.6, "upper_mark_eV": -11.1}, "Ba 5p": {"electrons_per_atom": 5.9, "centre_eV": -10.61, "lower_mark_eV": -10.9, "upper_mark_eV": -9.9}, "Tc 4d": {"electrons_per_atom": 4.2, "centre_eV": -4.49, "lower_mark_eV": -4.8, "upper_mark_eV": -4.2}, "O 2p": {"electrons_per_atom": 5.0, "centre_eV": -1.73, "lower_mark_eV": -4.6, "upper_mark_eV": -0.3}}, "shares_within_0.3_eV_of_the_valence_band_top_percent": {"O 2p": 95, "Ba 5d": 2, "the rest": 2}, "shares_within_0.3_eV_of_the_conduction_band_bottom_percent": {"Tc 4d": 53, "O 2p": 35, "Ba 5d": 7, "the rest": 5}, "shares_of_the_highest_filled_state_percent": {"O 2p": 96, "Ba 5d": 1, "the rest": 2}, "shares_of_the_lowest_empty_state_percent": {"Tc 4d": 54, "O 2p": 31, "Ba 5d": 9, "the rest": 6}}, "structure": {"cell": {"a": 6.008, "b": 6.268, "c": 10.486, "beta": 124.96}, "sites": [["K", "2a", 0, 0, 0], ["Ba", "4e", 0.2361, 0.0505, 0.747], ["Tc", "2d", 0.5, 0, 0.5], ["O", "4e", 0.2078, 0.1652, 0.4636], ["O", "4e", 0.287, 0.748, 0.9467], ["O", "4e", 0.3757, 0.036, 0.2914]], "relaxed_in": "r²SCAN", "starting_structure": "a guess, made by putting other elements into another crystal's structure, and relaxing or resizing it with learned potentials"}, "ground_state": {"method": "r²SCAN", "program": "our DFT code", "energy_above_hull_meV_per_atom": 4, "magnetic_order": "none"}, "notes_on_the_results": {"notes": ["The highest energy at which K 3p holds most of the states is −11.39 eV, and the next band begins 0.40 eV above that. The highest energy at which Ba 5p holds most of the states is −10.34 eV, and the next band begins 5.35 eV above that."]}, "run_times": {"this_property": ["Our DFT code, r²SCAN single point with density of states, 2 runs (20 atoms, 48 k-points, 567-point k-mesh for the density of states): 27 to 75 s each on 16 vCPUs.", "Of these, the runs added for the analysis of the shells (methods run: r²SCAN) used 7.2 vCPU-minutes.", "Of these, the runs added for the analysis of the band edges (methods run: r²SCAN) used 20 vCPU-minutes.", "A calculation may also rest on runs that weren't added for it."]}}